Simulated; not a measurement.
{"material": "P6₃/mmc MoTe₂(0001) on F-43m GaN(110)", "family": "junctions of semiconductors and insulators", "design": {"substrate": "GaN F-43m", "film": "MoTe2", "fit": 1}, "method": "One abrupt interface between two stoichiometric slabs in vacuum, at 0 K, with the film strained to the substrate. Indices are on the axes of each space group's standard setting. Each crystal was relaxed beforehand in r²SCAN+rVV10 in VASP. The learned potential PET-MAD ranked its faces and endings, and with D3 chose the arrangement, and but for magnetic metals and some other magnets set the film's thinning and inner displacements and each slab's far face, which DFT holds as they are. r²SCAN+rVV10 in our DFT code (PAW, 480 eV, dipole correction) relaxed up to 6 Å on each side of the interface, and the same atoms of each slab alone, for up to three pairs of endings. The values are those of the pair with the highest work of separation less the cost of its two cuts, which is the potential's less what the bare slabs gain in DFT. Band edges are those of the unstrained bulk crystals in HSE06, plus any spin–orbit shift from r²SCAN in VASP, lined up by the atoms' potentials in each slab's middle, and followed to the interface along any field there.", "check_against_measurements": {"summary": "The valence offsets were compared with published measurements on 103 pairs, whatever face was measured, and the conduction offsets on 40, many of them derived from measured gaps. They were 0.91 and 0.93 eV off (root mean square). Half of the valence offsets were within 0.38 eV, but 19 missed by over 1 eV, and the worst by 3.9 eV. Sorted afterwards, those with a face that is said to be made neutral by a partly filled plane, or with a warning of a field, did no better than predicting no change, and those with a gap of over 6 eV were about 1.2 eV off. The work and the dipole are unchecked. About a fifth of the library was added after this comparison: most of its magnets, ordered alloys and semimetals, every crystal of over 24 atoms, and those with Pr, Nd or a noble gas.", "properties": {"valence offset": {"bar": "missed, with a mean error in a change of 0.92 eV, against a bar of 0.35 and 1.76 for predicting no change", "least_change_taken_as_resolved": "0.95 eV"}, "conduction offset": {"bar": "missed, with a mean error in a change of 0.70 eV, against a bar of 0.35 and 1.42 for predicting no change", "least_change_taken_as_resolved": "0.95 eV"}}}, "known_limit": "Our DFT code often warns that a k-mesh, which is shifted off Γ, lacks the crystal's symmetry. For 107 bulk crystals with that warning, the HSE06 gaps were within 0.1 eV of VASP's. Its effect on the slabs is untested.", "warnings": ["Nothing tests how far the two crystals would react in time, or whether this interface could be grown. Other faces, endings or oxygen contents can give very different values."], "substrate": {"formula": "GaN", "space_group": "F-43m", "lattice_lengths_A": [4.497, 4.497, 4.497], "face": "(110)", "cells_in_the_ending": 1, "outer_planes_before_relaxing": "GaN, GaN at 1.6 Å", "on_the_relaxed_bare_face": "each element's outermost atom lies at a depth of 0.0 Å for N and 0.2 Å for Ga", "hse06_gap_eV": 3.0, "r2scan_rvv10_gap_without_spin_orbit_coupling_eV": 2.14, "spin_orbit_coupling_included": true, "bare_ionisation_energy_eV": 6.66, "bare_electron_affinity_eV": 3.66}, "film": {"formula": "MoTe2", "space_group": "P6_3/mmc", "lattice_lengths_A": [3.546, 3.546, 14.239], "face": "(0001)", "cells_in_the_ending": 1, "outer_planes_before_relaxing": "Te, Mo at 1.8 Å", "on_the_relaxed_bare_face": "each element's outermost atom lies at a depth of 0.0 Å for Te and 1.8 Å for Mo", "note": "The lattice lengths are the unstrained crystal's, and the bare levels the strained film's.", "hse06_gap_eV": 1.21, "r2scan_rvv10_gap_without_spin_orbit_coupling_eV": 0.9, "spin_orbit_coupling_included": true, "bare_ionisation_energy_eV": 5.22, "bare_electron_affinity_eV": 4.01}, "fit": "5 cells of MoTe₂(0001) on 4 of GaN(110), with [1-100] along [1-10], in 57.2 Å² and 156 atoms; the film is strained by +3.5% and +1.5% in the plane and −1.6% along its normal", "values": {"valence_offset_eV": 0.82, "conduction_offset_eV": -0.97, "work_of_separation_J_per_m2": 0.5, "shortest_distance_across_A": 3.02, "interface_dipole_eV": -0.62, "alignment": "straddling (type I), with the lower conduction edge in MoTe₂ and the higher valence edge in MoTe₂"}, "standard_errors": {}, "definitions": {"valence_offset_eV": "The film's valence edge less the substrate's.", "conduction_offset_eV": "The film's conduction edge less the substrate's.", "work_of_separation_J_per_m2": "The energy to part the interface into two relaxed slabs, with the film still strained.", "shortest_distance_across_A": "The shortest distance between an atom of the substrate and one of the film.", "interface_dipole_eV": "How far joining raises the film's levels against the substrate's, from where a common vacuum level puts them."}, "search": ["the learned potential PET-MAD, with D3's dispersion, relaxed 32 placings, and has a work of separation of 0.55 J/m² for this one", "GaN ends, before relaxing and in one cell of its face, in GaN, GaN at 1.6 Å", "MoTe₂ ends, before relaxing and in one cell of its face, in Te, Mo at 1.8 Å"], "other_endings": [], "bonding": "shortest distance across 3.02 Å (Te–Ga, the film's atom first); contacts within 1.17 times their covalent radii and 0.7 Å of both atoms' shortest: Te–Ga 1.7 per nm² at 3.02 Å", "structure": {"cell_A": [[-6.359, 0.0, 0.0], [-3.18, -8.993, 0.0], [0.0, 0.0, 60.48]], "symbols": "Ga N Ga N Ga N Ga N Ga N Ga N Ga N Ga N Ga N Ga N Ga N Ga N Ga N Ga N Ga N Ga N Ga N Ga N Ga N Ga N Ga N Ga N Ga N Ga N Ga N Ga N Ga N Ga N Ga N Ga N Ga N Ga N Ga N Ga N Ga N Ga N Ga N Ga N Ga N Ga N Ga N Ga N Ga N Ga N Ga N Ga N Ga N Ga N Te Mo Te Te Mo Te Te Mo Te Te Mo Te Te Mo Te Te Mo Te Te Mo Te Te Mo Te Te Mo Te Te Mo Te Te Mo Te Te Mo Te Te Mo Te Te Mo Te Te Mo Te Te Mo Te Te Mo Te Te Mo Te Te Mo Te Te Mo Te", "substrate_atoms": 96, "positions_from_the_learned_potential_A": [[-4.77, -2.03, 8.12], [-3.18, -1.13, 7.89], [-6.36, -4.48, 9.45], [-4.77, -3.38, 9.49], [-4.77, -2.24, 11.1], [-6.36, -1.11, 11.08], [-6.36, -4.5, 12.67], [-4.77, -3.37, 12.67], [-4.77, -2.25, 14.26], [-6.36, -1.12, 14.26], [-3.18, -4.5, 15.85], [-4.77, -3.37, 15.85], [-4.77, -2.25, 17.44], [-3.18, -1.12, 17.44], [-6.36, -4.5, 19.03], [-4.77, -3.37, 19.03], [-4.77, -2.25, 20.61], [-6.36, -1.13, 20.61], [-6.36, -4.49, 22.17], [-4.77, -3.37, 22.2], [-4.77, -2.24, 23.82], [-6.36, -1.14, 23.79], [-6.36, -4.29, 25.15], [-4.77, -3.38, 25.37], [-1.59, -2.03, 8.12], [-6.36, -1.13, 7.89], [-3.18, -4.48, 9.45], [-1.59, -3.38, 9.49], [-1.59, -2.24, 11.1], [-3.18, -1.11, 11.08], [-3.18, -4.5, 12.67], [-1.59, -3.37, 12.67], [-1.59, -2.25, 14.26], [-3.18, -1.12, 14.26], [-6.36, -4.5, 15.85], [-1.59, -3.37, 15.85], [-1.59, -2.25, 17.44], [-6.36, -1.12, 17.44], [-3.18, -4.5, 19.03], [-1.59, -3.37, 19.03], [-1.59, -2.25, 20.61], [-3.18, -1.13, 20.61], [-3.18, -4.49, 22.19], [-1.59, -3.37, 22.2], [-1.6, -2.24, 23.81], [-3.18, -1.14, 23.79], [-3.18, -4.33, 25.23], [-1.59, -3.39, 25.36], [-4.77, -6.53, 8.12], [-3.18, -5.63, 7.89], [-6.36, -8.98, 9.45], [-4.77, -7.88, 9.49], [-4.77, -6.74, 11.1], [-6.36, -5.61, 11.08], [-3.18, 0.0, 12.67], [-4.77, -7.87, 12.67], [-4.77, -6.74, 14.26], [-6.36, -5.62, 14.26], [-0.0, 0.0, 15.85], [-4.77, -7.87, 15.85], [-4.77, -6.74, 17.44], [-3.18, -5.62, 17.44], [-3.18, 0.0, 19.03], [-4.77, -7.87, 19.03], [-4.77, -6.75, 20.61], [-6.36, -5.63, 20.61], [-6.36, -8.99, 22.18], [-4.77, -7.87, 22.2], [-4.77, -6.74, 23.81], [-6.36, -5.63, 23.78], [-6.36, -8.83, 25.21], [-4.78, -7.88, 25.36], [-7.95, -6.53, 8.12], [-6.36, -5.63, 7.89], [-3.18, -8.98, 9.45], [-7.95, -7.88, 9.49], [-7.95, -6.74, 11.1], [-3.18, -5.61, 11.08], [0.0, 0.0, 12.67], [-7.95, -7.87, 12.67], [-7.95, -6.74, 14.26], [-3.18, -5.62, 14.26], [-3.18, 0.0, 15.85], [-7.95, -7.87, 15.85], [-7.95, -6.74, 17.44], [-6.36, -5.62, 17.44], [0.0, 0.0, 19.03], [-7.95, -7.87, 19.03], [-7.95, -6.75, 20.61], [-3.18, -5.62, 20.61], [-3.18, -8.99, 22.18], [-7.95, -7.87, 22.2], [-7.95, -6.74, 23.82], [-3.18, -5.64, 23.8], [-3.18, -8.8, 25.18], [-7.94, -7.89, 25.37], [-8.5, -6.61, 52.59], [-3.21, -4.81, 50.82], [-8.5, -6.6, 49.06], [-3.23, -4.81, 45.69], [-8.53, -6.61, 43.92], [-3.23, -4.81, 42.15], [-8.52, -6.61, 38.67], [-3.23, -4.81, 36.9], [-8.52, -6.6, 35.13], [-3.25, -4.8, 31.75], [-8.53, -6.61, 29.98], [-3.26, -4.83, 28.23], [-5.32, -8.41, 52.59], [-6.39, -6.6, 50.82], [-5.32, -8.4, 49.06], [-6.41, -6.61, 45.69], [-5.35, -8.41, 43.92], [-6.41, -6.61, 42.15], [-5.34, -8.41, 38.67], [-6.41, -6.61, 36.9], [-5.34, -8.4, 35.13], [-6.43, -6.6, 31.76], [-5.39, -8.4, 29.98], [-6.44, -6.59, 28.2], [-2.14, -3.01, 52.59], [-3.21, -1.21, 50.82], [-2.14, -3.01, 49.06], [-3.23, -1.21, 45.69], [-2.17, -3.01, 43.92], [-3.23, -1.21, 42.15], [-2.16, -3.01, 38.67], [-3.23, -1.21, 36.9], [-2.16, -3.01, 35.13], [-3.24, -1.21, 31.76], [-2.2, -2.99, 29.97], [-3.26, -1.2, 28.18], [-5.32, -1.21, 52.59], [-3.21, -8.4, 50.82], [-5.32, -1.21, 49.06], [-3.23, -8.41, 45.69], [-5.35, -1.21, 43.92], [-3.23, -8.41, 42.15], [-5.34, -1.21, 38.67], [-3.23, -8.4, 36.9], [-5.34, -1.21, 35.13], [-3.26, -8.4, 31.75], [-5.34, -1.22, 30.0], [-3.26, -8.43, 28.27], [-5.32, -4.81, 52.59], [-6.39, -3.01, 50.82], [-5.32, -4.8, 49.06], [-6.41, -3.01, 45.69], [-5.35, -4.81, 43.92], [-6.41, -3.01, 42.15], [-5.34, -4.81, 38.67], [-6.41, -3.01, 36.9], [-5.34, -4.81, 35.13], [-6.44, -3.01, 31.75], [-5.37, -4.81, 29.99], [-6.43, -3.0, 28.25]], "relaxed_positions_A": [[-4.77, -2.03, 8.12], [-3.18, -1.13, 7.89], [-6.36, -4.48, 9.45], [-4.77, -3.38, 9.49], [-4.77, -2.24, 11.1], [-6.36, -1.11, 11.08], [-6.36, -4.5, 12.67], [-4.77, -3.37, 12.67], [-4.77, -2.25, 14.26], [-6.36, -1.12, 14.26], [-3.18, -4.5, 15.85], [-4.77, -3.37, 15.85], [-4.77, -2.25, 17.44], [-3.18, -1.12, 17.44], [-6.36, -4.5, 19.03], [-4.77, -3.37, 19.03], [-4.77, -2.25, 20.62], [-6.36, -1.13, 20.61], [-6.36, -4.49, 22.18], [-4.77, -3.37, 22.2], [-4.77, -2.24, 23.83], [-6.37, -1.14, 23.8], [-6.37, -4.3, 25.15], [-4.78, -3.39, 25.38], [-1.59, -2.03, 8.12], [-6.36, -1.13, 7.89], [-3.18, -4.48, 9.45], [-1.59, -3.38, 9.49], [-1.59, -2.24, 11.1], [-3.18, -1.11, 11.08], [-3.18, -4.5, 12.67], [-1.59, -3.37, 12.67], [-1.59, -2.25, 14.26], [-3.18, -1.12, 14.26], [-6.36, -4.5, 15.85], [-1.59, -3.37, 15.85], [-1.59, -2.25, 17.44], [-6.36, -1.12, 17.44], [-3.18, -4.5, 19.03], [-1.59, -3.37, 19.03], [-1.59, -2.25, 20.62], [-3.18, -1.13, 20.61], [-3.18, -4.49, 22.2], [-1.59, -3.37, 22.2], [-1.6, -2.24, 23.82], [-3.19, -1.14, 23.8], [-3.19, -4.33, 25.24], [-1.6, -3.39, 25.37], [-4.77, -6.53, 8.12], [-3.18, -5.63, 7.89], [-6.36, -8.98, 9.45], [-4.77, -7.88, 9.49], [-4.77, -6.74, 11.1], [-6.36, -5.61, 11.08], [-3.18, 0.0, 12.67], [-4.77, -7.87, 12.67], [-4.77, -6.74, 14.26], [-6.36, -5.62, 14.26], [0.0, 0.0, 15.85], [-4.77, -7.87, 15.85], [-4.77, -6.74, 17.44], [-3.18, -5.62, 17.44], [-3.18, 0.0, 19.03], [-4.77, -7.87, 19.03], [-4.77, -6.75, 20.62], [-6.36, -5.63, 20.61], [-6.36, -8.99, 22.19], [-4.77, -7.87, 22.2], [-4.78, -6.74, 23.82], [-6.36, -5.64, 23.78], [-6.37, -8.83, 25.22], [-4.79, -7.88, 25.37], [-7.95, -6.53, 8.12], [-6.36, -5.63, 7.89], [-3.18, -8.98, 9.45], [-7.95, -7.88, 9.49], [-7.95, -6.74, 11.1], [-3.18, -5.61, 11.08], [0.0, 0.0, 12.67], [-7.95, -7.87, 12.67], [-7.95, -6.74, 14.26], [-3.18, -5.62, 14.26], [-3.18, 0.0, 15.85], [-7.95, -7.87, 15.85], [-7.95, -6.74, 17.44], [-6.36, -5.62, 17.44], [0.0, 0.0, 19.03], [-7.95, -7.87, 19.03], [-7.95, -6.75, 20.62], [-3.18, -5.62, 20.62], [-3.18, -8.99, 22.19], [-7.95, -7.87, 22.2], [-7.95, -6.74, 23.83], [-3.19, -5.64, 23.81], [-3.19, -8.79, 25.2], [-7.95, -7.88, 25.38], [-8.51, -6.6, 52.76], [-3.22, -4.8, 50.99], [-8.51, -6.6, 49.23], [-3.24, -4.81, 45.86], [-8.54, -6.6, 44.09], [-3.24, -4.81, 42.32], [-8.53, -6.6, 38.84], [-3.24, -4.8, 37.07], [-8.53, -6.6, 35.3], [-3.24, -4.81, 31.71], [-8.51, -6.61, 29.96], [-3.24, -4.83, 28.22], [-5.33, -8.4, 52.76], [-6.4, -6.6, 50.99], [-5.33, -8.4, 49.23], [-6.42, -6.61, 45.86], [-5.36, -8.4, 44.09], [-6.42, -6.6, 42.32], [-5.35, -8.4, 38.84], [-6.42, -6.6, 37.07], [-5.35, -8.4, 35.3], [-6.42, -6.6, 31.73], [-5.38, -8.39, 29.95], [-6.42, -6.58, 28.17], [-2.15, -3.01, 52.76], [-3.22, -1.2, 50.99], [-2.15, -3.0, 49.23], [-3.24, -1.21, 45.86], [-2.18, -3.01, 44.09], [-3.24, -1.21, 42.32], [-2.17, -3.01, 38.84], [-3.24, -1.21, 37.07], [-2.17, -3.0, 35.3], [-3.23, -1.21, 31.73], [-2.17, -2.99, 29.95], [-3.24, -1.2, 28.17], [-5.33, -1.21, 52.76], [-3.22, -8.4, 50.99], [-5.33, -1.2, 49.23], [-3.24, -8.4, 45.86], [-5.36, -1.21, 44.09], [-3.24, -8.4, 42.32], [-5.35, -1.21, 38.84], [-3.24, -8.4, 37.07], [-5.35, -1.2, 35.3], [-3.25, -8.4, 31.72], [-5.33, -1.23, 29.98], [-3.24, -8.44, 28.25], [-5.33, -4.8, 52.76], [-6.4, -3.0, 50.99], [-5.33, -4.8, 49.23], [-6.42, -3.01, 45.86], [-5.36, -4.81, 44.09], [-6.42, -3.01, 42.32], [-5.35, -4.8, 38.84], [-6.42, -3.0, 37.07], [-5.35, -4.8, 35.3], [-6.43, -3.01, 31.73], [-5.37, -4.81, 29.97], [-6.42, -2.99, 28.23]], "largest_force_eV_per_A": 0.041}, "run_times": ["structure search with the learned potential PET-MAD and D3 (156 atoms): 303 s on 16 vCPUs (AMD EPYC).", "r²SCAN+rVV10 potentials and edges of a bulk crystal in our DFT code, 2 runs (2 to 6 atoms): 4 to 6 s each on 16 vCPUs (AMD EPYC).", "HSE06 band edges of a bulk crystal in our DFT code, 2 runs (2 to 6 atoms): 4 to 31 s each on 16 vCPUs (AMD EPYC, Intel Xeon).", "r²SCAN+rVV10 relaxation of a slab in our DFT code, 3 runs (60 to 156 atoms): 97 to 641 s each on 16 vCPUs (AMD EPYC, Intel Xeon).", "r²SCAN+rVV10 single point of a slab in our DFT code, 3 runs (60 to 156 atoms): 57 to 538 s each on 16 vCPUs (AMD EPYC, Intel Xeon)."]}